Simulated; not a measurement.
{"property": "nucleation of a metal on a surface: a small cluster, flat against heaped", "metal": "Bi", "atoms": 3, "substrate": "Ru(0001), with a full layer of H in fcc hollows", "series": ["Bi clusters on Ru(0001), with a full layer of H in fcc hollows, by the number of atoms", "Clusters of 3 atoms on Ru(0001), with a full layer of H in fcc hollows, by the metal", "Clusters of 3 Bi atoms, by the substrate"], "slab": "The slab was cut from the bulk crystal, with 4 atomic layers. The lowest 2 are held at the bulk's places. Its cell has 80 atoms.", "method": "Plane-wave PAW DFT, with a dipole correction, a 3×3 k-mesh and 0.15 eV of Gaussian smearing, from which the energies are extrapolated to none. r²SCAN+rVV10 (cutoff 510 eV) chose the structures. RPBE (510 eV) and PBEsol (510 eV) relaxed those again wherever they give a value, with no wider search. All are on r²SCAN+rVV10's lattice. In the DFT code each final energy had a search for lower electronic states with collinear spins, which doesn't try every magnetic order. There is no spin–orbit, zero-point or thermal term, and no vibrations were calculated. The free atom is in each method's lowest state, which needn't be the real atom's.", "search": "The learned potentials PET-MAD-S v1.6.0 and PET-OMat-S v1.0.0 (with D3) and a third one relaxed 370 random, grown and altered starts, and any that split or came within 4.3 Å of its periodic image was dropped. r²SCAN+rVV10 at 450 eV on a 2×2 k-mesh shifted off Γ began to relax 13 of their low structures, and went on with 4, of which 3 had the full settings. A potential also chose some of the relaxations' steps, but every structure here ends on DFT's own forces (at most 0.06 eV/Å, or 0.08 in the other relaxed methods).", "definitions": "A cluster is heaped if an atom sits on top of others, or stands over 1.2 Å above one and clearly further from the slab, so an upright one counts. Any other is called flat, and can be tilted, puckered or even three-dimensional. Either may be a saddle. One under which a bond of the slab has parted counts apart, as reacted. Reactions, alloying and defects weren't searched for. But for their difference, the energies are of the lower of flat and heaped, and a positive binding is a gain.", "known_errors": "This method missed our own marks against measurements. In r²SCAN+rVV10, dimers' binding on metals had a median error of 47% (0.09 eV; always guessing the measured median gives 34%), too strong in 6 of 14, with the right sign in 10 of 11 changes over 0.1 eV. Lone atoms' binding, nearly all on metals, had a median error of 26% (0.53 eV; always guessing the measured median gives 15%), too strong in 21 of 26, with the right sign in 48 of 62 changes over 0.1 eV. Whether the flat cluster of six is the lower gave the observed wetting in 50 of 59 pairs, and wrongly said 'wets' in 9 and 'does not wet' in 0, while guessing that metals alone are wetted gets 50. No nitride, silica or passivated face was among these. A search of twice the effort from another seed, on 25 random pairs of this sort, ended over 0.1 eV lower for 8 of 129 structures and as much higher for 1 (by at most 1.2 eV, or 11% of that one's binding against free atoms). It found 6 forms that the first hadn't, and missed 3. With a denser mesh (and a metal one layer thicker) or a wider sheet, the binding per atom of 12 clusters of four against free atoms moved by at most 0.09 eV (2%). Heaped less flat moved by at most 0.11 eV (10% of its mean size), but for one case whose new search missed the lowest heap, by 2.0 eV.", "doubts": ["Some of these results are doubtful; see the notes after them."], "energies_eV": {"heaped less flat, for the whole cluster (positive if flat is lower)": {"r²SCAN+rVV10": 2.51, "RPBE": 1.78, "PBEsol": 2.61}, "binding per atom, against lone adatoms": {"r²SCAN+rVV10": -0.1, "RPBE": -0.11, "PBEsol": -0.08}, "binding of the last atom, against a lone adatom": {"r²SCAN+rVV10": -0.2, "RPBE": -0.2, "PBEsol": -0.17}, "binding per atom, against free atoms": {"r²SCAN+rVV10": 2.87, "RPBE": 2.16, "PBEsol": 3.3}}, "agreement_on_the_sign": {"heaped less flat, for the whole cluster (positive if flat is lower)": "all 3 methods agree", "binding per atom, against lone adatoms": "all 3 methods agree"}, "structures_in_r²SCAN+rVV10": {"surface_cell_ang": [[10.79, 0.0], [-5.39, 9.34]], "flat": {"shape": "planar", "raised_atoms": 0, "distances_between_neighbours_ang": [3.25, 3.25, 3.25], "each_atom's_nearest_in_the_slab_ang": ["Ru 2.70, Ru 2.80, Ru 2.80, H 2.85, H 2.85, H 3.08", "Ru 2.70, Ru 2.80, Ru 2.80, H 2.85, H 2.85, H 3.08", "Ru 2.70, Ru 2.80, Ru 2.80, H 2.85, H 2.85, H 3.08"], "heights_over_the_clean_slab's_highest_atom_but_H_ang": [2.42, 2.42, 2.42], "largest_move_of_a_slab_atom_but_H_ang": 0.25, "bader_charge_e": 0.93, "atoms'_Hirshfeld_moments_muB": [0.0, 0.0, 0.0], "moment_of_the_cell_muB": 0.0, "work_function_eV": 4.02, "binding_within_the_cluster_lifted_off_and_frozen_eV": 3.57, "binding_of_that_frozen_cluster_to_the_slab_eV": 5.04, "distance_to_its_periodic_image_ang": 7.5, "atoms_from_its_middle_ang": ["Bi -1.62 0.94 0.00", "Bi 1.62 0.94 0.00", "Bi 0.00 -1.88 0.00"], "nearest_slab_atoms_ang": ["Ru -2.74 1.58 -2.38", "Ru 2.74 1.58 -2.38", "Ru 0.00 -3.16 -2.38", "Ru 0.00 1.61 -2.17", "Ru -1.40 -0.81 -2.17", "Ru 1.40 -0.81 -2.17", "H -4.11 0.82 -1.38", "H -2.77 3.15 -1.38", "H -1.34 -3.97 -1.38", "H 2.77 3.15 -1.38", "H 1.35 -3.97 -1.38", "H 4.11 0.82 -1.38", "H 0.00 3.18 -1.33", "H -2.76 -1.59 -1.33", "H 2.76 -1.59 -1.33", "H -1.31 0.76 -3.24", "H 1.31 0.76 -3.24", "H 0.00 -1.51 -3.24"]}, "heaped": {"shape": "planar", "raised_atoms": 1, "distances_between_neighbours_ang": [2.9, 2.9], "each_atom's_nearest_in_the_slab_ang": ["H 3.35", "H 2.31, H 2.38, H 2.38", "H 2.31, H 2.40, H 2.40"], "heights_over_the_clean_slab's_highest_atom_but_H_ang": [4.27, 2.64, 2.63], "largest_move_of_a_slab_atom_but_H_ang": 0.08, "bader_charge_e": 0.64, "atoms'_Hirshfeld_moments_muB": [0.0, 0.0, 0.0], "moment_of_the_cell_muB": 0.0, "work_function_eV": 4.42, "binding_within_the_cluster_lifted_off_and_frozen_eV": 3.39, "binding_of_that_frozen_cluster_to_the_slab_eV": 2.71, "distance_to_its_periodic_image_ang": 7.1, "atoms_from_its_middle_ang": ["Bi 0.00 0.00 1.09", "Bi 2.08 -1.20 -0.54", "Bi -2.07 1.20 -0.55"], "nearest_slab_atoms_ang": ["H -3.41 1.97 -2.27", "H 0.66 -0.38 -2.17", "H 2.06 -2.92 -2.18", "H 3.56 -0.32 -2.18", "H -0.47 1.95 -2.17", "H -1.92 -0.57 -2.17", "Ru 0.78 -2.00 -3.10", "Ru 2.12 0.32 -3.10", "Ru -3.28 0.32 -3.15", "Ru -1.92 2.68 -3.15", "Ru -0.61 0.35 -3.16", "Ru 3.49 -2.02 -3.20"]}}, "lone_adatom": {"binding_against_the_free_atom_eV": {"r²SCAN+rVV10": 2.97, "RPBE": 2.27, "PBEsol": 3.38}, "in_r²SCAN+rVV10": {"each_atom's_nearest_in_the_slab_ang": ["Ru 2.71, Ru 2.71, Ru 2.71, H 2.97, H 2.97, H 2.97"], "heights_over_the_clean_slab's_highest_atom_but_H_ang": [2.29], "largest_move_of_a_slab_atom_but_H_ang": 0.09, "bader_charge_e": 0.43, "atoms'_Hirshfeld_moments_muB": [0.0], "moment_of_the_cell_muB": 0.0, "work_function_eV": 4.58}}, "free_atom's_unpaired_electrons": {"r²SCAN+rVV10": 3.0, "RPBE": 3.0, "PBEsol": 3.0}, "clean_slab_in_r²SCAN+rVV10": {"work_function_eV": 5.06}, "other_runs": "Those of the lone adatom, the clean slab and the other references are in this pair's record of two atoms, and each smaller cluster's in its own.", "notes_on_the_results": {"doubts": ["The lone adatom has pushed an H beneath the metal's top layer. So a binding against lone adatoms counts that gain for every one of them, and doesn't say how atoms bind when they meet on the intact surface."]}, "run_times": ["relaxations with a learned potential, and not DFT, 4 runs (83 atoms): 1 to 17 s each on one shared H100.", "search for a cluster's structures on the learned potential PET-MAD-S v1.6.0 (83 atoms): 244 s on 8 vCPUs (Intel Xeon).", "search for a cluster's structures on the learned potential PET-OMat-S v1.0.0 (83 atoms): 180 s on 8 vCPUs (AMD EPYC).", "r²SCAN+rVV10 points of a first look at a cluster, in the DFT code, 7 runs (83 atoms): 10 to 17 s each on one H100.", "r²SCAN+rVV10 points of a first look at a cluster (first steps chosen on PET-OMat-S v1.0.0, corrected to them), in the DFT code, 3 runs (83 atoms): 16 to 19 s each on one H100.", "r²SCAN+rVV10 points of a first look at a cluster (first steps chosen on PET-MAD-S v1.6.0, corrected to them), in the DFT code, 3 runs (83 atoms): 18 to 31 s each on one H100.", "r²SCAN+rVV10 points that relax a cluster, with the search for lower states (first steps chosen on PET-MAD-S v1.6.0, corrected to them), in the DFT code, 2 runs (83 atoms): 46 to 52 s each on one H100.", "r²SCAN+rVV10 points that relax a cluster, with the search for lower states, in the DFT code (83 atoms): 58 s on one H100.", "RPBE points that relax a cluster, with the search for lower states (first steps chosen on PET-MAD-S v1.6.0, corrected to them), in the DFT code (83 atoms): 39 s on one H100.", "PBEsol points that relax a cluster, with the search for lower states (first steps chosen on PET-MAD-S v1.6.0, corrected to them), in the DFT code (83 atoms): 31 s on one H100.", "r²SCAN+rVV10 single points of a cluster lifted off its slab, with the search for lower states, in the DFT code, 2 runs (3 atoms): 10 to 14 s each on one H100.", "RPBE points that relax a cluster, with the search for lower states, in the DFT code (83 atoms): 28 s on one H100.", "PBEsol points that relax a cluster, with the search for lower states, in the DFT code (83 atoms): 24 s on one H100."]}